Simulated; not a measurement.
{"series": "Ordered monolayers: R = dodecyl; bare Co(0001); 4.76 molecules per nm²", "what_changes": "the head", "about": "These values are gathered from the members' own records, and the series may have further members that aren't given here. A pair of members is compared in the methods that have both. The methods disagree on it if two put it in opposite orders, each by more than any stated margin, and it's otherwise too close to tell if one is within that margin. Signs are counted likewise. A percentage is null where the mean size is within the margin. Agreement between methods doesn't show that they're right.", "quantities": [{"quantity": "the energy of the equation, per molecule, in eV", "methods_and_checks": ["Plane-wave PAW DFT in VASP 6.6.1, at 0 K with no vibrations. rev-vdW-DF2 relaxed the structures, and r²SCAN+rVV10, optB88-vdW and BEEF-vdW are single points on those. These calculations missed our marks against measured monolayers, as their changes of work function are off by 69 to 87%, mostly too negative, and their energies are unchecked. A second, harder search of 55 random layers found a packing over 0.1 eV lower for 3 of them, by up to 0.3 eV (16%). It moved their changes of work function, which depend strongly on the packing, by about 0.14 eV (12%) on average, and by up to 1.6 eV."], "members": [{"member": "R–COOH → RCOO* + ½ H₂", "rev-vdW-DF2": -1.98, "r²SCAN+rVV10": -2.04, "optB88-vdW": -2.5, "BEEF-vdW": -1.52}, {"member": "R–C≡CH → RCC* + ½ H₂", "rev-vdW-DF2": -3.0, "r²SCAN+rVV10": -2.9, "optB88-vdW": -3.21, "BEEF-vdW": -2.09}, {"member": "R–NH₂ → RNH₂*", "rev-vdW-DF2": -1.7, "r²SCAN+rVV10": -1.73, "optB88-vdW": -2.12, "BEEF-vdW": -1.15}, {"member": "R–OH → RO* + ½ H₂", "rev-vdW-DF2": -1.73, "r²SCAN+rVV10": -1.95, "optB88-vdW": -2.18, "BEEF-vdW": -1.14}, {"member": "R–PO(OH)₂ → RPO₃* + H₂", "rev-vdW-DF2": -2.34, "r²SCAN+rVV10": -2.88, "optB88-vdW": -2.92, "BEEF-vdW": -1.62}, {"member": "R–PO(OH)₂ → RPO₃H* + ½ H₂", "rev-vdW-DF2": -2.64, "r²SCAN+rVV10": -2.77, "optB88-vdW": -3.13, "BEEF-vdW": -2.06}, {"member": "R–SH → RS* + ½ H₂", "rev-vdW-DF2": -2.64, "r²SCAN+rVV10": -2.65, "optB88-vdW": -2.99, "BEEF-vdW": -1.89}, {"member": "R–SO₃H → RSO₃* + ½ H₂", "rev-vdW-DF2": -2.19, "r²SCAN+rVV10": -2.33, "optB88-vdW": -2.75, "BEEF-vdW": -1.48}], "agreement": {"margin": 0.1, "all methods": {"on_each_member's_sign": {"agree": 8, "disagree": 0}, "on_each_pair's_order": {"agree": 19, "disagree": 2, "too_close_to_tell": 7}}, "r²SCAN+rVV10 against rev-vdW-DF2": {"on_each_member's_sign": {"agree": 8, "disagree": 0}, "on_each_pair's_order": {"agree": 22, "disagree": 2, "too_close_to_tell": 4}, "mean_difference": -0.129, "mean_absolute_difference_as_percent_of_the_mean_size": 6.8, "mean_absolute_difference_in_changes_between_members_as_percent_of_their_mean_size": 37.6}, "optB88-vdW against rev-vdW-DF2": {"on_each_member's_sign": {"agree": 8, "disagree": 0}, "on_each_pair's_order": {"agree": 24, "disagree": 0, "too_close_to_tell": 4}, "mean_difference": -0.448, "mean_absolute_difference_as_percent_of_the_mean_size": 19.6, "mean_absolute_difference_in_changes_between_members_as_percent_of_their_mean_size": 25.2}, "BEEF-vdW against rev-vdW-DF2": {"on_each_member's_sign": {"agree": 8, "disagree": 0}, "on_each_pair's_order": {"agree": 23, "disagree": 0, "too_close_to_tell": 5}, "mean_difference": 0.659, "mean_absolute_difference_as_percent_of_the_mean_size": 28.9, "mean_absolute_difference_in_changes_between_members_as_percent_of_their_mean_size": 29.7}}}, {"quantity": "the change of work function, in eV", "methods_and_checks": ["Plane-wave PAW DFT in VASP 6.6.1, at 0 K with no vibrations. rev-vdW-DF2 relaxed the structures, and r²SCAN+rVV10, optB88-vdW and BEEF-vdW are single points on those. These calculations missed our marks against measured monolayers, as their changes of work function are off by 69 to 87%, mostly too negative, and their energies are unchecked. A second, harder search of 55 random layers found a packing over 0.1 eV lower for 3 of them, by up to 0.3 eV (16%). It moved their changes of work function, which depend strongly on the packing, by about 0.14 eV (12%) on average, and by up to 1.6 eV."], "members": [{"member": "R–COOH → RCOO* + ½ H₂", "rev-vdW-DF2": -1.61, "r²SCAN+rVV10": -1.65, "optB88-vdW": -1.54, "BEEF-vdW": -1.4}, {"member": "R–C≡CH → RCC* + ½ H₂", "rev-vdW-DF2": -1.4, "r²SCAN+rVV10": -1.48, "optB88-vdW": -1.34, "BEEF-vdW": -1.22}, {"member": "R–NH₂ → RNH₂*", "rev-vdW-DF2": -2.96, "r²SCAN+rVV10": -3.04, "optB88-vdW": -2.96, "BEEF-vdW": -2.88}, {"member": "R–OH → RO* + ½ H₂", "rev-vdW-DF2": -2.12, "r²SCAN+rVV10": -2.11, "optB88-vdW": -2.08, "BEEF-vdW": -1.95}, {"member": "R–PO(OH)₂ → RPO₃* + H₂", "rev-vdW-DF2": -1.86, "r²SCAN+rVV10": -1.87, "optB88-vdW": -1.78, "BEEF-vdW": -1.59}, {"member": "R–PO(OH)₂ → RPO₃H* + ½ H₂", "rev-vdW-DF2": -1.71, "r²SCAN+rVV10": -1.75, "optB88-vdW": -1.66, "BEEF-vdW": -1.52}, {"member": "R–SH → RS* + ½ H₂", "rev-vdW-DF2": -1.92, "r²SCAN+rVV10": -1.99, "optB88-vdW": -1.88, "BEEF-vdW": -1.74}, {"member": "R–SO₃H → RSO₃* + ½ H₂", "rev-vdW-DF2": -0.8, "r²SCAN+rVV10": -0.78, "optB88-vdW": -0.74, "BEEF-vdW": -0.59}], "agreement": {"margin": 0.3, "all methods": {"on_each_member's_sign": {"agree": 8, "disagree": 0}, "on_each_pair's_order": {"agree": 19, "disagree": 0, "too_close_to_tell": 9}}, "r²SCAN+rVV10 against rev-vdW-DF2": {"on_each_member's_sign": {"agree": 8, "disagree": 0}, "on_each_pair's_order": {"agree": 19, "disagree": 0, "too_close_to_tell": 9}, "mean_difference": -0.0362, "mean_absolute_difference_as_percent_of_the_mean_size": 2.4, "mean_absolute_difference_in_changes_between_members_as_percent_of_their_mean_size": 6.7}, "optB88-vdW against rev-vdW-DF2": {"on_each_member's_sign": {"agree": 8, "disagree": 0}, "on_each_pair's_order": {"agree": 20, "disagree": 0, "too_close_to_tell": 8}, "mean_difference": 0.05, "mean_absolute_difference_as_percent_of_the_mean_size": 2.8, "mean_absolute_difference_in_changes_between_members_as_percent_of_their_mean_size": 3.9}, "BEEF-vdW against rev-vdW-DF2": {"on_each_member's_sign": {"agree": 8, "disagree": 0}, "on_each_pair's_order": {"agree": 19, "disagree": 0, "too_close_to_tell": 9}, "mean_difference": 0.186, "mean_absolute_difference_as_percent_of_the_mean_size": 10.4, "mean_absolute_difference_in_changes_between_members_as_percent_of_their_mean_size": 8.2}}}]}